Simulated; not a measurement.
{"series": "Ordered monolayers: R = octadecyl; bare Cu(110); 4.46 molecules per nm²", "what_changes": "the head", "about": "These values are gathered from the members' own records, and the series may have further members that aren't given here. A pair of members is compared in the methods that have both. The methods disagree on it if two put it in opposite orders, each by more than any stated margin, and it's otherwise too close to tell if one is within that margin. Signs are counted likewise. A percentage is null where the mean size is within the margin. Agreement between methods doesn't show that they're right.", "quantities": [{"quantity": "the energy of the equation, per molecule, in eV", "methods_and_checks": ["Plane-wave PAW DFT in VASP 6.6.1, at 0 K with no vibrations. rev-vdW-DF2 relaxed the structures, and r²SCAN+rVV10, optB88-vdW and BEEF-vdW are single points on those. This slab is thin: in single points with six more planes, two layers bound about 0.05 eV (2 to 5%) more weakly, and their changes of work function were up to 0.1 eV more negative, which is a third of the smaller. These calculations missed our marks against measured monolayers, as their changes of work function are off by 69 to 87%, mostly too negative, and their energies are unchecked. A second, harder search of 55 random layers found a packing over 0.1 eV lower for 3 of them, by up to 0.3 eV (16%). It moved their changes of work function, which depend strongly on the packing, by about 0.14 eV (12%) on average, and by up to 1.6 eV."], "members": [{"member": "R–COOH → RCOO* + ½ H₂", "rev-vdW-DF2": -2.64, "r²SCAN+rVV10": -2.9, "optB88-vdW": -3.36, "BEEF-vdW": -2.18}, {"member": "R–NH₂ → RNH₂*", "rev-vdW-DF2": -2.25, "r²SCAN+rVV10": -2.41, "optB88-vdW": -2.88, "BEEF-vdW": -1.69}, {"member": "R–PO(OH)₂ → RPO₃H* + ½ H₂", "rev-vdW-DF2": -3.43, "r²SCAN+rVV10": -3.87, "optB88-vdW": -4.21, "BEEF-vdW": -2.44}, {"member": "R–SH → RS* + ½ H₂", "rev-vdW-DF2": -2.93, "r²SCAN+rVV10": -3.22, "optB88-vdW": -3.57, "BEEF-vdW": -2.08}], "agreement": {"margin": 0.1, "all methods": {"on_each_member's_sign": {"agree": 4, "disagree": 0}, "on_each_pair's_order": {"agree": 5, "disagree": 0, "too_close_to_tell": 1}}, "r²SCAN+rVV10 against rev-vdW-DF2": {"on_each_member's_sign": {"agree": 4, "disagree": 0}, "on_each_pair's_order": {"agree": 6, "disagree": 0}, "mean_difference": -0.287, "mean_absolute_difference_as_percent_of_the_mean_size": 10.2, "mean_absolute_difference_in_changes_between_members_as_percent_of_their_mean_size": 22.7}, "optB88-vdW against rev-vdW-DF2": {"on_each_member's_sign": {"agree": 4, "disagree": 0}, "on_each_pair's_order": {"agree": 6, "disagree": 0}, "mean_difference": -0.692, "mean_absolute_difference_as_percent_of_the_mean_size": 24.6, "mean_absolute_difference_in_changes_between_members_as_percent_of_their_mean_size": 13.8}, "BEEF-vdW against rev-vdW-DF2": {"on_each_member's_sign": {"agree": 4, "disagree": 0}, "on_each_pair's_order": {"agree": 5, "disagree": 0, "too_close_to_tell": 1}, "mean_difference": 0.715, "mean_absolute_difference_as_percent_of_the_mean_size": 25.4, "mean_absolute_difference_in_changes_between_members_as_percent_of_their_mean_size": 49.1}}}, {"quantity": "the change of work function, in eV", "methods_and_checks": ["Plane-wave PAW DFT in VASP 6.6.1, at 0 K with no vibrations. rev-vdW-DF2 relaxed the structures, and r²SCAN+rVV10, optB88-vdW and BEEF-vdW are single points on those. This slab is thin: in single points with six more planes, two layers bound about 0.05 eV (2 to 5%) more weakly, and their changes of work function were up to 0.1 eV more negative, which is a third of the smaller. These calculations missed our marks against measured monolayers, as their changes of work function are off by 69 to 87%, mostly too negative, and their energies are unchecked. A second, harder search of 55 random layers found a packing over 0.1 eV lower for 3 of them, by up to 0.3 eV (16%). It moved their changes of work function, which depend strongly on the packing, by about 0.14 eV (12%) on average, and by up to 1.6 eV."], "members": [{"member": "R–COOH → RCOO* + ½ H₂", "rev-vdW-DF2": -0.35, "r²SCAN+rVV10": -0.3, "optB88-vdW": -0.32, "BEEF-vdW": -0.16}, {"member": "R–NH₂ → RNH₂*", "rev-vdW-DF2": -2.52, "r²SCAN+rVV10": -2.56, "optB88-vdW": -2.53, "BEEF-vdW": -2.46}, {"member": "R–PO(OH)₂ → RPO₃H* + ½ H₂", "rev-vdW-DF2": -0.48, "r²SCAN+rVV10": -0.44, "optB88-vdW": -0.46, "BEEF-vdW": -0.31}, {"member": "R–SH → RS* + ½ H₂", "rev-vdW-DF2": -0.66, "r²SCAN+rVV10": -0.6, "optB88-vdW": -0.63, "BEEF-vdW": -0.49}], "agreement": {"margin": 0.3, "all methods": {"on_each_member's_sign": {"agree": 3, "disagree": 0, "too_close_to_tell": 1}, "on_each_pair's_order": {"agree": 3, "disagree": 0, "too_close_to_tell": 3}}, "r²SCAN+rVV10 against rev-vdW-DF2": {"on_each_member's_sign": {"agree": 3, "disagree": 0, "too_close_to_tell": 1}, "on_each_pair's_order": {"agree": 3, "disagree": 0, "too_close_to_tell": 3}, "mean_difference": 0.0275, "mean_absolute_difference_as_percent_of_the_mean_size": 4.7, "mean_absolute_difference_in_changes_between_members_as_percent_of_their_mean_size": 4.6}, "optB88-vdW against rev-vdW-DF2": {"on_each_member's_sign": {"agree": 4, "disagree": 0}, "on_each_pair's_order": {"agree": 4, "disagree": 0, "too_close_to_tell": 2}, "mean_difference": 0.0175, "mean_absolute_difference_as_percent_of_the_mean_size": 2.2, "mean_absolute_difference_in_changes_between_members_as_percent_of_their_mean_size": 1.9}, "BEEF-vdW against rev-vdW-DF2": {"on_each_member's_sign": {"agree": 3, "disagree": 0, "too_close_to_tell": 1}, "on_each_pair's_order": {"agree": 4, "disagree": 0, "too_close_to_tell": 2}, "mean_difference": 0.148, "mean_absolute_difference_as_percent_of_the_mean_size": 14.7, "mean_absolute_difference_in_changes_between_members_as_percent_of_their_mean_size": 5.8}}}]}